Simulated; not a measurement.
{"step": "AlH2(N(CH3)3)* → AlH2* + N(CH3)3*", "face": "D0₂₃-ZrAl₃(110)", "method": "r²SCAN+rVV10 single points in two plane-wave PAW programs, our DFT code and VASP 6.6.1 (at 600 eV, mostly on its GW or hard potentials, with real-space projectors and from a rough start in RPBE), on a saddle and the minima on its two sides, as rev-vdW-DF2 made them from a learned potential's path. They share the slab of 84 atoms, the k-mesh and the smearing. Both values are without spin, so that they can be compared. rev-vdW-DF2 found no moment at the saddle, though r²SCAN may have a lower, magnetic state. The minima needn't be the lowest states of the reactants and products, and a star marks what is adsorbed. This tests the programs, and says nothing of the functional's own error.", "bonded": {"before": "Al to 2 Al and 1 Zr; H to 1 Al (×2)", "top": "Al to 3 Al and 1 Zr; H to 1 Al", "after": "Al to 2 Al and 1 Zr; N to 1 Al; H to 1 Al"}, "top_above_the_minimum_before_it_eV": {"our DFT code": 0.765, "VASP": 0.778, "difference": "0.013 eV, 1.7% of their mean size"}, "top_above_the_minimum_after_it_eV": {"our DFT code": 0.423, "VASP": 0.431, "difference": "0.008 eV, 1.9% of their mean size"}, "run_times": ["r²SCAN+rVV10 single point on a slab in our DFT code, with a search for lower electronic states, 3 runs (100 atoms): 109 to 276 s each on 16 vCPUs (AMD EPYC, Intel Xeon)."]}